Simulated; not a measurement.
{"reaction": "IrF6 + In(CH3)3 → Ir(CH3)F5 + In(CH3)2F", "what": "Exchange of ligands in the gas: F on Ir changes places with CH3 on the In of In(CH3)3.", "about": "One reaction of two uncharged molecules in the gas. The first is a precursor for atomic layer or chemical vapour deposition, a fragment of one or the product of its earlier exchanges, and the other a co-reactant, etchant, by-product or radical that it may meet. Such reactions run where doses overlap, and are only analogues of those on a surface. The reaction was listed by rule, so the same pair may react faster in another way, and its molecules may never have been made. Each is taken as a monomer, though some, such as BH3 and many of Al's, dimerise. Formulas show which atoms are joined, and no multiple bonds.", "method": {"program": "PySCF 2.15.1, in Gaussian basis sets with density fitting. Elements beyond Kr have scalar-relativistic core potentials, and lighter ones no relativity.", "search": "The learned potential OrbMol-v2 searched each molecule's shapes, conformers and spins. It sought the path from random guesses with the bonds half made, and by drawing the free molecules together, and followed each saddle down on both sides. Isomers of one complex are taken to interconvert freely.", "structures": "The lowest few forms of each molecule and the lowest path's saddles were relaxed in ωB97X-D3(BJ), in def2-TZVP with def2-SVP on C and H. So were that path's intermediates, and the reactants' complex and the deepest one where the potential binds them by over 34 kJ/mol, in one whole spin. That functional also gave the harmonic vibrations (by finite differences), the dipoles, the Mayer bond orders and the Hirshfeld charges, whose free atoms are spherical, spin-restricted Hartree–Fock ones.", "energies": "Single points on those structures in def2-TZVPD, with no counterpoise correction. ωB97M-V is the main method, and each molecule has the spin that is lowest in it. Open shells are unrestricted, and so is a singlet saddle, pair's complex or molecule with a partly filled d shell, where ωB97X-D3(BJ) finds that lower. Those states were tested for stability only in that functional, from which the others start. The d⁰ molecules of Cr, Ru and Os were tested too, unless a doubt says otherwise, but are taken as open shells only where all four functionals prefer that by 8 kJ/mol or more, since exact exchange favours it. Other singlet molecules are restricted and untested. r²SCAN has no exact exchange, and usually puts barriers too low. Spin–orbit coupling is left out, but for the levels of free O, OH and halogen atoms, which are from separate first-order PBE0 runs in our DFT code.", "CCSD(T)": "On restricted Hartree–Fock orbitals with a frozen core, in def2-TZVPP, plus MP2's change on going to def2-QZVPP. It isn't extrapolated to a complete basis. Transition metals' outer s and p shells, and the d shells of Ga to Br and In to I, are correlated in these valence bases with no counterpoise correction, which overbinds their saddles and complexes (by up to 26 kJ/mol, or 39%, in a few tests in MP2).", "thermal_terms": "Ideal gases at 1 bar, of rigid rotors with unscaled harmonic vibrations, each in one conformer. The entropy of modes under about 100 cm⁻¹ is damped by Grimme's formula. All the methods share these terms.", "rates": "Transition-state theory from the free reactants over each saddle, with Eckart's tunnelling. That is in series with their meeting, as hard spheres 5 Å across, and with the products' parting, by detailed balance with such a meeting (or for a single product, with its falling apart at kT/h). They're forward rates, in the limit of high pressure, with any complex in a steady state. An error of 10 kJ/mol changes one eightfold at 300 °C. The shared entropies' error can be tenfold too, and isn't in the spread."}, "known_errors": ["Against measurements on small molecules, ωB97M-V missed three of our five marks. Its reaction enthalpies are off by 7 kJ/mol on average (8%) in 27 cases with no transition metal, which passed, and by 20 (24%) in 14 with one, which missed. Its 16 rates of abstraction are off threefold on average, which passed. Its 12 other rates are off twentyfold, and their changes between like cases by 106%, which missed. The worst are its only two of transition metals: Ti(NMe2)4 with NH3 is ten million times too slow, for no known reason, and Fe(CO)4 with H2, which changes spin, 20,000 times too fast. Its 20 activation energies are off by 7 kJ/mol (42%), which missed. In that order CCSD(T), which lacks that Ti case, is off by 6%, 16%, elevenfold, eightfold and 21%. Four more cases have no calculated rate. Nearly all the rates are of silanes and germanes, and none is of Mo, W, Ru, Rh or Ir, nor of an exchange between centres, a silylation, an addition to an oxo or a transfer of O.", "In 47 random cases with a rate, most of them small, a separate search from other random starts gave one over ten times higher in 1 (2%), by 300,000 times, and over ten times lower in 2.", "DFT refines only the potential's lowest saddle for a stage, unless that fails. "], "molecules": {"IrF6": {"spin": "quartet", "reacting_bonds": ["Ir–F 1.83 Å, order 0.96"], "charges_e": ["Ir +0.87"], "dipole_D": 0.0, "symmetry_number": 24}, "In(CH3)3": {"spin": "singlet", "reacting_bonds": ["In–C 2.15 Å, order 1.03"], "charges_e": ["In +0.60"], "dipole_D": 0.01, "symmetry_number": 6}, "Ir(CH3)F5": {"spin": "quartet", "reacting_bonds": ["Ir–C 2.06 Å, order 0.98"], "charges_e": ["Ir +0.80"], "dipole_D": 3.66, "symmetry_number": 4}, "In(CH3)2F": {"spin": "singlet", "reacting_bonds": ["In–F 1.98 Å, order 0.78"], "charges_e": ["In +0.68"], "dipole_D": 3.74, "symmetry_number": 2}}, "reaction_enthalpy_at_298_K_kJ_mol": {"ωB97M-V": -123.8, "PW6B95-D3(BJ)": -122.3, "PBE0-D3(BJ)": -115.8, "r²SCAN-D4": -109.6, "CCSD(T)": -130.3, "range": "20.7 kJ/mol, 17% of their mean size", "signs": "agree"}, "of_which_zero_point_kJ_mol": 2.2, "reaction_entropy_at_298_K_J_mol_K": 23.3, "ωB97M-V_reaction_free_energy_at_1_bar_kJ_mol": {"100 °C": -132.3, "200 °C": -134.3, "300 °C": -136.3, "400 °C": -138.1}, "paths": [{"whole_spin": "quartet", "tries": 128, "path": "The lowest found. A lower one may exist.", "stages": [{"no_barrier": "On the potential the free reactants can fall together into an intermediate with no barrier. ωB97X-D3(BJ) single points at 9 places on that approach, from -155 to -237 kJ/mol over those molecules in their lowest spins, show none over 4 kJ/mol, though one between two of them wouldn't show, and that functional and basis tend to bind more than ωB97M-V does."}, {"imaginary_mode_cm-1": "222i", "enthalpy_over_the_free_reactants_at_298_K_kJ_mol": {"ωB97M-V": -126.5, "PW6B95-D3(BJ)": -116.0, "PBE0-D3(BJ)": -90.1, "r²SCAN-D4": -82.0, "range": "44.5 kJ/mol, 43% of their mean size", "signs": "agree"}, "of_which_zero_point_kJ_mol": 0.7, "entropy_at_298_K_J_mol_K": -152.9, "parting": ["Ir–F 2.36 Å, order 0.23", "In–C 4.45 Å, order 0.00"], "forming": ["Ir–C 2.63 Å, order 0.45", "In–F 2.11 Å, order 0.39"], "other_bonds_between_the_two": ["F–In 2.25 Å, order 0.22"], "charge_on_the_first_reactants_atoms_e": -0.48, "spin_on_them": 2.36, "structure_Å": "Ir 0.00 0.00 0.00; F -0.04 -0.11 1.83; F 1.85 0.66 0.03; F 0.72 -1.72 -0.07; F 0.02 2.24 0.76; F -1.67 -0.86 -0.06; F 0.08 0.22 -1.82; In 2.06 2.69 1.00; C 2.48 3.88 -0.69; H 1.97 4.85 -0.61; H 3.56 4.07 -0.81; H 2.11 3.36 -1.58; C -1.95 1.65 -0.63; H -1.42 2.51 -1.05; H -2.39 1.77 0.36; H -2.40 0.93 -1.31; C 2.51 2.13 2.99; H 1.88 1.26 3.24; H 3.57 1.86 3.10; H 2.28 2.95 3.68"}], "lowest_complexes_found": [{"what": "the products' complex", "enthalpy_over_the_free_reactants_at_298_K_kJ_mol": {"ωB97M-V": -349.9, "PW6B95-D3(BJ)": -326.4, "PBE0-D3(BJ)": -304.8, "r²SCAN-D4": -282.0, "range": "67.9 kJ/mol, 22% of their mean size", "signs": "agree"}, "entropy_at_298_K_J_mol_K": -115.2, "parting": ["Ir–F 4.27 Å, order 0.00", "In–C 4.98 Å, order 0.00"], "forming": ["Ir–C 2.02 Å, order 1.02", "In–F 1.94 Å, order 0.85"], "other_bonds_between_the_two": ["F–In 2.27 Å, order 0.24", "F–In 2.10 Å, order 0.42"], "charge_on_the_first_reactants_atoms_e": -0.73, "spin_on_them": 2.03}, {"what": "an intermediate that of the reacting bonds has only the old Ir–F and the new In–F", "enthalpy_over_the_free_reactants_at_298_K_kJ_mol": {"ωB97M-V": -220.7, "PW6B95-D3(BJ)": -202.7, "PBE0-D3(BJ)": -184.0, "r²SCAN-D4": -161.0, "range": "59.7 kJ/mol, 31% of their mean size", "signs": "agree"}, "entropy_at_298_K_J_mol_K": -104.8, "parting": ["Ir–F 1.97 Å, order 0.53", "In–C 4.47 Å, order 0.00"], "forming": ["Ir–C 4.44 Å, order 0.00", "In–F 2.26 Å, order 0.26"], "other_bonds_between_the_two": ["F–In 2.27 Å, order 0.26"], "charge_on_the_first_reactants_atoms_e": -0.42, "spin_on_them": 2.0}]}], "rates": {"°C": [100, 200, 300, 400], "log10_rate_constant_cm3_per_molecule_and_s": {"ωB97M-V": [-9.7, -9.6, -9.6, -9.5], "PW6B95-D3(BJ)": [-9.7, -9.6, -9.6, -9.5], "PBE0-D3(BJ)": [-9.7, -9.6, -9.6, -9.5], "r²SCAN-D4": [-9.7, -9.6, -9.6, -9.5], "range": [0.0, 0.0, 0.0, 0.0]}, "ωB97M-V_log10_chance_per_collision": [0.0, 0.0, 0.0, 0.0], "ωB97M-V_limited_at_300_°C_by": "the reactants' meeting, so this is only a ceiling, and the need to line up can make the real rate far lower", "ωB97M-V_tunnelling_factor_at_the_highest_saddle": [1.0, 1.0, 1.0, 1.0]}, "doubts": ["An open 5d shell has strong spin–orbit coupling, which is left out, and can move these energies by tens of kJ/mol.", "Some of these results are doubtful; see the notes after them."], "notes_on_the_results": {"doubts": ["Its highest saddle lies below the free reactants in electronic energy, where transition-state theory overstates the rate.", "At 100 °C and 1 bar a complex's free energy in ωB97M-V is 173 kJ/mol under both the free reactants' and the products'. So once collisions have cooled it the pair can be held there, and the products may come far more slowly than this rate, which counts only free reactants."]}, "run_times": ["search over shapes, conformers and spins, with the learned potential OrbMol-v2, 4 runs (7 to 13 atoms): 15 to 43 s each on 4 vCPUs (AMD EPYC, Intel Xeon).", "ωB97X-D3(BJ) relaxations and vibrations, and single points in four functionals, in PySCF (7 atoms): 3,245 s on 16 vCPUs (AMD EPYC).", "ωB97X-D3(BJ) relaxations and vibrations, and single points in four functionals, in PySCF, 2 runs (10 to 13 atoms): 242 to 356 s each on 4 vCPUs (AMD EPYC, Intel Xeon).", "ωB97X-D3(BJ) relaxations and vibrations, and single points in four functionals, in PySCF (10 atoms): 2,401 s on 8 vCPUs (AMD EPYC).", "search for a reaction's path, with the learned potential OrbMol-v2, 2 runs (20 atoms): 482 to 728 s each on 16 vCPUs (AMD EPYC).", "ωB97X-D3(BJ) single points along a path, in PySCF (20 atoms): 2,933 s on 16 vCPUs (AMD EPYC).", "ωB97X-D3(BJ) saddle search and vibrations, and single points in four functionals, in PySCF (20 atoms): 5,668 s on 16 vCPUs (AMD EPYC).", "ωB97X-D3(BJ) relaxation of a complex, its vibrations, and single points in four functionals, in PySCF, 2 runs (20 atoms): 4,784 to 11,029 s each on 16 vCPUs (AMD EPYC).", "CCSD(T) in a triple-zeta basis, and MP2 in that and a quadruple-zeta one, in PySCF (7 atoms): 3,029 s on 16 vCPUs (AMD EPYC).", "CCSD(T) in a triple-zeta basis, and MP2 in that and a quadruple-zeta one, in PySCF, 2 runs (10 to 13 atoms): 203 to 517 s each on 8 vCPUs (AMD EPYC).", "CCSD(T) in a triple-zeta basis, and MP2 in that and a quadruple-zeta one, in PySCF (10 atoms): 6,511 s on 32 vCPUs (AMD EPYC)."]}